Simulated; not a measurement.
{"material": "P4/mmm BaNb₄O₆(001) on Fm-3m KBr(100)", "family": "metals on semiconductors and insulators", "design": {"substrate": "KBr", "film": "BaNb4O6", "fit": 1}, "method": "One abrupt interface between two stoichiometric slabs in vacuum, at 0 K, with the film strained to the substrate. Indices are on the axes of each space group's standard setting. Each crystal was relaxed beforehand in r²SCAN+rVV10 in VASP. The learned potential PET-MAD ranked its faces and endings, and with D3 chose the arrangement, and but for magnetic metals and some other magnets set the film's thinning and inner displacements and each slab's far face, which DFT holds as they are. r²SCAN+rVV10 in our DFT code (PAW, 480 eV, dipole correction) relaxed up to 6 Å on each side of the interface, and the same atoms of each slab alone, for up to three pairs of endings. The values are those of the pair with the highest work of separation less the cost of its two cuts, which is the potential's less what the bare slabs gain in DFT. Band edges are those of the unstrained bulk crystals in HSE06, plus any spin–orbit shift from r²SCAN in VASP, lined up by the atoms' potentials in each slab's middle, and followed to the interface along any field there.", "check_against_measurements": {"summary": "The barriers were compared with published measurements on 249 pairs, whatever face was measured and with a pair's two barriers related by its measured gap, and were 0.45 eV off for electrons and 0.53 for holes (root mean square), with the largest misses on wide gaps. Their differences between two substrates under one metal beat predicting none, though for electrons only narrowly without the gaps of over 5 eV, but those between two metals on one substrate didn't: they were 0.44 eV off against 0.38, though 70% of those measured at 0.2 eV or more had the right sign. The works were compared with those of 62 pairs, mostly from liquid drops on ceramics or glass and then raised by 28% (the median by which the solid metals' calculated surface energies exceed their liquids' measured surface tensions), and were 0.76 J/m² too high on average, most of all on nitrides, SiC and diamond, and their differences were worse than predicting none (1.04 against 0.54 J/m²). The dipole is unchecked. Where two metals' barriers were calculated to differ by 0.65 eV or more, the measured difference was typically a third of that, so a ranking of metals is the calculation's, and may not hold in real contacts. The 25 electron barriers that were calculated at 0.6 eV or less, with 1.5 eV or more for holes, were 0.5 eV too low on average. About a fifth of the library was added after this comparison: most of its magnets, ordered alloys and semimetals, every crystal of over 24 atoms, and those with Pr, Nd or a noble gas. Eleven electron barriers with those metals, seven of them Cr's, were then 0.77 eV off, or 0.43 without Cr on BN, which was 2.2 eV too low. Three more were stopped unfinished.", "properties": {"electron barrier": {"bar": "missed, with an error in a change of substrate of 0.63 eV, against a bar of 0.40 and 1.31 for predicting no change", "least_change_taken_as_resolved": "0.65 eV"}, "hole barrier": {"bar": "missed, with an error in a change of substrate of 0.80 eV, against a bar of 0.40 and 1.71 for predicting no change", "least_change_taken_as_resolved": "0.8 eV"}}, "failed": {"a barrier's change between two metals on one substrate": "an error of 0.44 eV, against a bar of 0.40 and 0.38 for predicting no change", "work of separation": "an error in a change of 1.04 J/m², against a bar of 0.45 and 0.54 for predicting no change"}}, "known_limit": "Against measurements of liquid metals on crystals with a gap, this method's works of separation did worse than predicting no change. They are those of ideal, clean faces, and can be many times the measured ones, above all on diamond, SiC and nitrides. Our DFT code often warns that a k-mesh, which is shifted off Γ, lacks the crystal's symmetry. For 107 bulk crystals with that warning, the HSE06 gaps were within 0.1 eV of VASP's. Its effect on the slabs is untested.", "warnings": ["Nothing tests how far the two crystals would react in time, or whether this interface could be grown. Other faces, endings or oxygen contents can give very different values."], "substrate": {"formula": "KBr", "space_group": "Fm-3m", "lattice_lengths_A": [6.545, 6.545, 6.545], "face": "(100)", "cells_in_the_ending": 1, "outer_planes_before_relaxing": "KBr, KBr at 3.3 Å", "on_the_relaxed_bare_face": "each element's outermost atom lies at a depth of 0.0 Å for Br and 0.0 Å for K", "hse06_gap_eV": 5.52, "r2scan_rvv10_gap_without_spin_orbit_coupling_eV": 5.05, "spin_orbit_coupling_included": true, "bare_ionisation_energy_eV": 6.48, "bare_electron_affinity_eV": 0.96}, "film": {"formula": "BaNb4O6", "space_group": "P4/mmm", "lattice_lengths_A": [4.181, 4.181, 8.195], "face": "(001)", "cells_in_the_ending": 1, "outer_planes_before_relaxing": "NbO₂, Nb₂O at 2.1 Å", "on_the_relaxed_bare_face": "each element's outermost atom lies at a depth of 0.0 Å for O, 0.1 Å for Nb and 6.2 Å for Ba", "note": "The lattice lengths are the unstrained crystal's, and the bare levels the strained film's.", "bare_work_function_eV": 3.05}, "fit": "5 cells of BaNb₄O₆(001) on 4 of KBr(100), with [2-10] along [011], in 85.7 Å² and 158 atoms; the film is strained by −1.0% and −1.0% in the plane and +0.8% along its normal", "values": {"electron_barrier_eV": 1.86, "hole_barrier_eV": 3.65, "work_of_separation_J_per_m2": 0.45, "shortest_distance_across_A": 2.83, "interface_dipole_eV": 0.23}, "standard_errors": {}, "definitions": {"electron_barrier_eV": "The substrate's conduction edge less the Fermi level.", "hole_barrier_eV": "The Fermi level less the substrate's valence edge.", "work_of_separation_J_per_m2": "The energy to part the interface into two relaxed slabs, with the film still strained.", "shortest_distance_across_A": "The shortest distance between an atom of the substrate and one of the film.", "interface_dipole_eV": "How far joining raises the film's levels against the substrate's, from where a common vacuum level puts them."}, "search": ["the learned potential PET-MAD, with D3's dispersion, relaxed 32 placings of 2 pairs of endings, and has a work of separation of 0.49 J/m² for this one", "KBr ends, before relaxing and in one cell of its face, in KBr, KBr at 3.3 Å", "BaNb₄O₆ ends, before relaxing and in one cell of its face, in NbO₂, Nb₂O at 2.1 Å"], "other_endings": ["in the same DFT with BaNb₄O₆ ending in BaO, NbO₂ at 2.0 Å, which ranks 0.18 J/m² behind: electron barrier 0.36 eV, hole barrier 5.15 eV, dipole −0.25 eV and work of separation 0.28 J/m², with a bare work function of 1.08 eV for BaNb₄O₆ and O–K nearest across (its joined cell's furthest atom, of K, moved 0.35 Å)"], "bonding": "shortest distance across 2.83 Å (O–K, the film's atom first); contacts within 1.17 times their covalent radii and 0.7 Å of both atoms' shortest: O–K 7.0 per nm² at 2.83–2.95 Å, Nb–Br 4.7 per nm² at 3.13–3.14 Å, Nb–K 1.2 per nm² at 3.26 Å", "structure": {"cell_A": [[9.256, 0.0, 0.0], [0.0, 9.256, 0.0], [0.0, 0.0, 48.0]], "symbols": "K Br K Br K Br K Br K Br K Br K Br K Br K Br K Br K Br K Br K Br K Br K Br K Br K Br K Br K Br K Br K Br K Br K Br K Br Ba O O O Nb Nb Nb O Nb O O Ba O O O Nb Nb Nb O Nb O O Ba O O O Nb Nb Nb O Nb O O Ba O O O Nb Nb Nb O Nb O O Ba O O O Nb Nb Nb O Nb O O Ba O O O Nb Nb Nb O Nb O O Ba O O O Nb Nb Nb O Nb O O Ba O O O Nb Nb Nb O Nb O O Ba O O O Nb Nb Nb O Nb O O Ba O O O Nb Nb Nb O Nb O O", "substrate_atoms": 48, "positions_from_the_learned_potential_A": [[2.32, 2.31, 7.18], [9.26, 4.63, 7.17], [0.01, 0.01, 10.44], [2.31, 2.31, 10.45], [2.31, 2.31, 13.72], [4.63, -0.0, 13.72], [0.0, 0.0, 16.99], [2.31, 2.31, 16.99], [2.36, 2.34, 20.24], [9.26, 4.62, 20.28], [0.02, 9.25, 23.26], [2.54, 2.21, 23.57], [2.32, 6.94, 7.18], [9.26, 9.25, 7.17], [0.01, 4.64, 10.44], [2.31, 6.94, 10.45], [2.31, 6.94, 13.72], [4.63, 4.63, 13.72], [-0.0, 4.63, 16.99], [2.31, 6.94, 16.99], [2.34, 6.89, 20.24], [9.25, 9.25, 20.2], [0.0, 4.62, 23.49], [2.23, 6.72, 23.57], [6.94, 2.31, 7.18], [4.63, 4.63, 7.17], [4.64, 0.01, 10.44], [6.94, 2.31, 10.45], [6.94, 2.31, 13.72], [9.26, -0.0, 13.72], [4.63, -0.0, 16.99], [6.94, 2.31, 16.99], [6.91, 2.36, 20.25], [4.63, 4.62, 20.39], [4.63, 9.24, 23.49], [7.04, 2.52, 23.57], [6.94, 6.94, 7.18], [4.63, 9.25, 7.17], [4.64, 4.64, 10.44], [6.94, 6.94, 10.45], [6.94, 6.94, 13.72], [9.26, 4.63, 13.72], [4.63, 4.63, 16.99], [6.94, 6.94, 16.99], [6.9, 6.91, 20.25], [4.62, 9.25, 20.28], [4.64, 4.62, 24.17], [6.74, 7.03, 23.57], [4.63, 4.62, 40.74], [3.7, 1.84, 40.83], [5.55, 2.77, 38.86], [2.78, 3.69, 38.86], [3.7, 1.84, 38.78], [5.55, 2.76, 36.72], [2.78, 3.69, 36.72], [4.63, 4.61, 36.75], [3.7, 1.84, 34.69], [5.55, 2.76, 34.61], [2.78, 3.69, 34.61], [4.63, 4.61, 32.6], [3.7, 1.84, 32.6], [5.55, 2.77, 30.59], [2.78, 3.69, 30.59], [3.71, 1.84, 30.53], [5.54, 2.76, 28.43], [2.78, 3.7, 28.43], [4.63, 4.61, 28.55], [3.61, 1.86, 26.43], [5.5, 2.78, 26.37], [2.8, 3.75, 26.37], [6.48, 0.92, 40.74], [5.55, 7.39, 40.83], [7.4, 8.32, 38.86], [4.63, 9.24, 38.86], [5.55, 7.39, 38.78], [7.41, 8.32, 36.72], [4.63, 9.24, 36.72], [6.48, 0.91, 36.75], [5.55, 7.39, 34.69], [7.41, 8.32, 34.61], [4.63, 9.24, 34.61], [6.48, 0.91, 32.6], [5.55, 7.39, 32.6], [7.41, 8.31, 30.63], [4.63, 9.24, 30.58], [5.55, 7.39, 30.53], [7.38, 8.3, 28.49], [4.63, 9.24, 28.4], [6.47, 0.91, 28.57], [5.65, 7.38, 26.43], [7.44, 8.34, 26.43], [4.63, 9.24, 26.32], [0.93, 2.77, 40.74], [9.25, 9.24, 40.83], [1.85, 0.91, 38.86], [8.33, 1.84, 38.86], [0.0, 9.24, 38.78], [1.85, 0.91, 36.72], [8.33, 1.84, 36.72], [0.92, 2.76, 36.75], [0.0, 9.24, 34.69], [1.85, 0.91, 34.61], [8.33, 1.84, 34.61], [0.93, 2.76, 32.6], [0.0, 9.24, 32.6], [1.85, 0.91, 30.62], [8.33, 1.84, 30.63], [0.0, 9.24, 30.55], [1.89, 0.94, 28.49], [8.32, 1.86, 28.49], [0.92, 2.77, 28.57], [0.0, 9.25, 26.61], [1.82, 0.9, 26.43], [8.35, 1.81, 26.42], [2.78, 8.32, 40.74], [1.84, 5.54, 40.83], [3.7, 6.47, 38.86], [0.92, 7.39, 38.86], [1.85, 5.54, 38.78], [3.7, 6.47, 36.72], [0.93, 7.39, 36.72], [2.78, 8.32, 36.75], [1.85, 5.54, 34.69], [3.7, 6.47, 34.61], [0.93, 7.39, 34.61], [2.78, 8.32, 32.6], [1.85, 5.54, 32.6], [3.71, 6.46, 30.59], [0.93, 7.39, 30.63], [1.85, 5.54, 30.53], [3.72, 6.48, 28.43], [0.95, 7.35, 28.49], [2.79, 8.32, 28.57], [1.87, 5.64, 26.43], [3.76, 6.45, 26.37], [0.9, 7.43, 26.42], [8.33, 6.47, 40.74], [7.4, 3.69, 40.83], [9.25, 4.62, 38.86], [6.48, 5.54, 38.86], [7.41, 3.69, 38.78], [0.0, 4.62, 36.72], [6.48, 5.54, 36.72], [8.33, 6.46, 36.75], [7.41, 3.69, 34.69], [0.0, 4.61, 34.61], [6.48, 5.54, 34.61], [8.33, 6.47, 32.6], [7.41, 3.69, 32.6], [0.0, 4.61, 30.58], [6.48, 5.54, 30.59], [7.41, 3.69, 30.53], [0.0, 4.62, 28.4], [6.49, 5.52, 28.43], [8.33, 6.46, 28.57], [7.39, 3.6, 26.43], [9.26, 4.62, 26.32], [6.46, 5.48, 26.37]], "relaxed_positions_A": [[2.32, 2.31, 7.18], [9.26, 4.63, 7.17], [0.01, 0.01, 10.44], [2.31, 2.31, 10.45], [2.31, 2.31, 13.72], [4.63, 0.0, 13.72], [0.0, 0.0, 16.99], [2.31, 2.31, 16.99], [2.36, 2.34, 20.27], [9.26, 4.62, 20.26], [0.01, 9.25, 23.3], [2.5, 2.23, 23.55], [2.32, 6.94, 7.18], [9.26, 9.25, 7.17], [0.01, 4.64, 10.44], [2.31, 6.94, 10.45], [2.31, 6.94, 13.72], [4.63, 4.63, 13.72], [0.0, 4.63, 16.99], [2.31, 6.94, 16.99], [2.35, 6.89, 20.27], [9.26, 9.25, 20.2], [0.0, 4.62, 23.51], [2.24, 6.75, 23.55], [6.94, 2.31, 7.18], [4.63, 4.63, 7.17], [4.64, 0.01, 10.44], [6.94, 2.31, 10.45], [6.94, 2.31, 13.72], [9.26, 0.0, 13.72], [4.63, 0.0, 16.99], [6.94, 2.31, 16.99], [6.91, 2.35, 20.27], [4.63, 4.62, 20.3], [4.63, 9.25, 23.51], [7.03, 2.49, 23.55], [6.94, 6.94, 7.18], [4.63, 9.25, 7.17], [4.64, 4.64, 10.44], [6.94, 6.94, 10.45], [6.94, 6.94, 13.72], [9.26, 4.63, 13.72], [4.63, 4.63, 16.99], [6.94, 6.94, 16.99], [6.9, 6.91, 20.27], [4.63, 9.25, 20.26], [4.63, 4.62, 24.25], [6.77, 7.01, 23.55], [4.63, 4.62, 40.74], [3.7, 1.84, 40.84], [5.55, 2.77, 38.87], [2.78, 3.69, 38.87], [3.7, 1.84, 38.78], [5.56, 2.77, 36.73], [2.78, 3.69, 36.73], [4.63, 4.62, 36.76], [3.7, 1.84, 34.7], [5.56, 2.77, 34.62], [2.78, 3.69, 34.62], [4.63, 4.62, 32.61], [3.7, 1.84, 32.61], [5.55, 2.77, 30.59], [2.78, 3.69, 30.59], [3.71, 1.84, 30.52], [5.55, 2.76, 28.45], [2.78, 3.7, 28.45], [4.63, 4.62, 28.52], [3.63, 1.85, 26.45], [5.51, 2.78, 26.39], [2.8, 3.74, 26.39], [6.48, 0.92, 40.74], [5.55, 7.39, 40.84], [7.41, 8.32, 38.87], [4.63, 9.25, 38.87], [5.56, 7.4, 38.78], [7.41, 8.32, 36.73], [4.63, 9.24, 36.73], [6.48, 0.91, 36.76], [5.56, 7.39, 34.7], [7.41, 8.32, 34.62], [4.63, 9.24, 34.62], [6.48, 0.91, 32.61], [5.56, 7.39, 32.61], [7.4, 8.32, 30.61], [4.63, 9.24, 30.58], [5.55, 7.39, 30.52], [7.39, 8.31, 28.49], [4.63, 9.24, 28.42], [6.48, 0.91, 28.52], [5.63, 7.38, 26.45], [7.43, 8.34, 26.43], [4.63, 9.24, 26.34], [0.93, 2.77, 40.74], [9.25, 9.24, 40.84], [1.85, 0.92, 38.87], [8.33, 1.84, 38.87], [0.0, 9.25, 38.78], [1.85, 0.92, 36.73], [8.33, 1.84, 36.73], [0.93, 2.76, 36.76], [0.0, 9.24, 34.7], [1.85, 0.91, 34.62], [8.33, 1.84, 34.62], [0.93, 2.77, 32.61], [0.0, 9.24, 32.61], [1.86, 0.92, 30.61], [8.33, 1.84, 30.61], [0.0, 9.24, 30.53], [1.87, 0.92, 28.49], [8.32, 1.86, 28.49], [0.93, 2.77, 28.52], [0.0, 9.24, 26.56], [1.83, 0.9, 26.43], [8.35, 1.81, 26.43], [2.78, 8.32, 40.74], [1.85, 5.54, 40.84], [3.7, 6.47, 38.87], [0.93, 7.39, 38.87], [1.85, 5.54, 38.78], [3.7, 6.47, 36.73], [0.93, 7.39, 36.73], [2.78, 8.32, 36.76], [1.85, 5.54, 34.7], [3.7, 6.47, 34.62], [0.93, 7.39, 34.62], [2.78, 8.32, 32.61], [1.85, 5.54, 32.61], [3.71, 6.47, 30.59], [0.93, 7.39, 30.61], [1.85, 5.54, 30.52], [3.71, 6.47, 28.45], [0.94, 7.38, 28.49], [2.78, 8.32, 28.52], [1.86, 5.62, 26.45], [3.75, 6.45, 26.39], [0.91, 7.42, 26.43], [8.34, 6.47, 40.74], [7.4, 3.69, 40.84], [9.26, 4.62, 38.87], [6.48, 5.54, 38.87], [7.41, 3.69, 38.78], [0.0, 4.62, 36.73], [6.48, 5.54, 36.73], [8.33, 6.47, 36.76], [7.41, 3.69, 34.7], [0.0, 4.62, 34.62], [6.48, 5.54, 34.62], [8.33, 6.47, 32.61], [7.41, 3.69, 32.61], [0.0, 4.62, 30.58], [6.48, 5.54, 30.59], [7.41, 3.7, 30.52], [0.0, 4.62, 28.42], [6.48, 5.54, 28.45], [8.33, 6.46, 28.52], [7.4, 3.62, 26.45], [9.26, 4.62, 26.34], [6.46, 5.5, 26.39]], "largest_force_eV_per_A": 0.026}, "run_times": ["structure search with the learned potential PET-MAD and D3 (158 atoms): 170 s on 16 vCPUs (AMD EPYC).", "r²SCAN+rVV10 potentials and edges of a bulk crystal in our DFT code (2 atoms): 4 s on 16 vCPUs (AMD EPYC).", "HSE06 band edges of a bulk crystal in our DFT code (2 atoms): 13 s on 16 vCPUs (Intel Xeon).", "r²SCAN+rVV10 relaxation of a slab in our DFT code, 5 runs (48 to 158 atoms): 32 to 1,055 s each on 16 vCPUs (AMD EPYC, Intel Xeon).", "r²SCAN+rVV10 single point of a slab in our DFT code, 2 runs (158 atoms): 199 to 364 s each on 60 vCPUs (Intel Xeon).", "r²SCAN+rVV10 single point of a slab in our DFT code, 3 runs (48 to 110 atoms): 46 to 116 s each on 16 vCPUs (AMD EPYC, Intel Xeon)."]}